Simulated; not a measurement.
{"material": "Pmc2₁ AlInN₂(100) [wurtzite (11-20)] on P31c Si₃N₄(10-10)", "family": "junctions of semiconductors and insulators", "design": {"substrate": "Si3N4 P31c", "film": "AlInN2", "fit": 1}, "method": "One abrupt interface between two stoichiometric slabs in vacuum, at 0 K, with the film strained to the substrate. Indices are on the axes of each space group's standard setting. Each crystal was relaxed beforehand in r²SCAN+rVV10 in VASP. The learned potential PET-MAD ranked its faces and endings, and with D3 chose the arrangement, and but for magnetic metals and some other magnets set the film's thinning and inner displacements and each slab's far face, which DFT holds as they are. r²SCAN+rVV10 in our DFT code (PAW, 480 eV, dipole correction) relaxed up to 6 Å on each side of the interface, and the same atoms of each slab alone, for up to three pairs of endings. The values are those of the pair with the highest work of separation less the cost of its two cuts, which is the potential's less what the bare slabs gain in DFT. Band edges are those of the unstrained bulk crystals in HSE06, plus any spin–orbit shift from r²SCAN in VASP, lined up by the atoms' potentials in each slab's middle, and followed to the interface along any field there.", "check_against_measurements": {"summary": "The valence offsets were compared with published measurements on 103 pairs, whatever face was measured, and the conduction offsets on 40, many of them derived from measured gaps. They were 0.91 and 0.93 eV off (root mean square). Half of the valence offsets were within 0.38 eV, but 19 missed by over 1 eV, and the worst by 3.9 eV. Sorted afterwards, those with a face that is said to be made neutral by a partly filled plane, or with a warning of a field, did no better than predicting no change, and those with a gap of over 6 eV were about 1.2 eV off. The work and the dipole are unchecked. About a fifth of the library was added after this comparison: most of its magnets, ordered alloys and semimetals, every crystal of over 24 atoms, and those with Pr, Nd or a noble gas.", "properties": {"valence offset": {"bar": "missed, with a mean error in a change of 0.92 eV, against a bar of 0.35 and 1.76 for predicting no change", "least_change_taken_as_resolved": "0.95 eV"}, "conduction offset": {"bar": "missed, with a mean error in a change of 0.70 eV, against a bar of 0.35 and 1.42 for predicting no change", "least_change_taken_as_resolved": "0.95 eV"}}}, "warnings": ["Under this face, AlInN₂'s ordered cell has planes with unlike shares of In and Al, where a random alloy's are alike. So its bare levels and the values belong to this ordering and ending, and needn't be the alloy's.", "Only those faces of Si₃N₄ that have small cells were tried, so it may have one of lower energy.", "AlInN₂ is a small ordered cell, which stands for a crystal whose mixed atoms are usually disordered. Its gap and band edges may differ from a random one's by a few tenths of an eV.", "Nothing tests how far the two crystals would react in time, or whether this interface could be grown. Other faces, endings or oxygen contents can give very different values."], "caution": "Some of these results are doubtful; see the notes after them.", "substrate": {"formula": "Si3N4", "space_group": "P31c", "lattice_lengths_A": [7.744, 7.744, 5.614], "face": "(10-10)", "cells_in_the_ending": 1, "outer_planes_before_relaxing": "Si, SiN at 0.7 Å, N₄ at 1.2 Å, Si at 1.7 Å (the cut goes through a plane of Si₂, and leaves it partly filled, with Si)", "on_the_relaxed_bare_face": "each element's outermost atom lies at a depth of 0.0 Å for Si and 0.1 Å for N", "hse06_gap_eV": 6.14, "r2scan_rvv10_gap_without_spin_orbit_coupling_eV": 5.31, "spin_orbit_coupling_included": false, "bare_ionisation_energy_eV": 6.66, "bare_electron_affinity_eV": 0.52}, "film": {"formula": "AlInN2", "space_group": "Pmc2_1", "lattice_lengths_A": [3.288, 5.762, 5.368], "face": "(100)", "cells_in_the_ending": 1, "outer_planes_before_relaxing": "In₂N₂, Al₂N₂ at 1.6 Å", "on_the_relaxed_bare_face": "each element's outermost atom lies at a depth of 0.0 Å for In, 0.0 Å for N and 1.6 Å for Al", "note": "The lattice lengths are the unstrained crystal's, and the bare levels the strained film's.", "hse06_gap_eV": 2.51, "r2scan_rvv10_gap_without_spin_orbit_coupling_eV": 1.75, "spin_orbit_coupling_included": true, "bare_ionisation_energy_eV": 5.43, "bare_electron_affinity_eV": 2.92}, "fit": "3 cells of AlInN₂(100) on 2 of Si₃N₄(10-10), with [010] along [0001], in 86.9 Å² and 312 atoms; the film is strained by −2.6% and −3.8% in the plane and +2.7% along its normal", "values": {"valence_offset_eV": 0.74, "conduction_offset_eV": -2.88, "work_of_separation_J_per_m2": 3.3, "shortest_distance_across_A": 1.65, "interface_dipole_eV": -0.48, "alignment": "straddling (type I), with the lower conduction edge in AlInN₂ and the higher valence edge in AlInN₂"}, "standard_errors": {"work_of_separation_J_per_m2": 0.1, "valence_offset_eV": 0.38, "conduction_offset_eV": 0.38, "interface_dipole_eV": 0.57, "shortest_distance_across_A": 0.07}, "definitions": {"valence_offset_eV": "The film's valence edge less the substrate's.", "conduction_offset_eV": "The film's conduction edge less the substrate's.", "work_of_separation_J_per_m2": "The energy to part the interface into two relaxed slabs, with the film still strained.", "shortest_distance_across_A": "The shortest distance between an atom of the substrate and one of the film.", "interface_dipole_eV": "How far joining raises the film's levels against the substrate's, from where a common vacuum level puts them.", "standard_errors": "Rough allowances for tied endings, a field in a slab, charge in r²SCAN's bands or a semimetal's gap on the k-mesh. They aren't statistical, and leave out the method's own error."}, "search": ["the learned potential PET-MAD, with D3's dispersion, relaxed 128 placings of 4 pairs of endings, and has a work of separation of 3.34 J/m² for this one", "Si₃N₄ ends, before relaxing and in one cell of its face, in Si, SiN at 0.7 Å, N₄ at 1.2 Å, Si at 1.7 Å (the cut goes through a plane of Si₂, and leaves it partly filled, with Si)", "AlInN₂ ends, before relaxing and in one cell of its face, in In₂N₂, Al₂N₂ at 1.6 Å", "AlInN₂'s indices are on its ordered cell's axes, and its (100) is the (11-20) face of its parent wurtzite"], "other_endings": ["in the same DFT with Si₃N₄ ending in N₂, Si₂N at 0.5 Å, Si at 1.1 Å, Si at 1.7 Å (the cut goes through a plane of N₄, and leaves it partly filled, with N₂) and AlInN₂ ending in Al₂N₂, In₂N₂ at 1.6 Å, which ranks 0.04 J/m² behind: valence offset −0.01 eV, conduction offset −3.63 eV, dipole −1.62 eV and work of separation 3.49 J/m², with a bare ionisation energy of 8.44 eV for Si₃N₄, a bare ionisation energy of 6.83 eV for AlInN₂ and Al–N nearest across (its joined cell's furthest atom, of N, moved 1.48 Å; less sure, for a rearranged joined cell and a rearranged bare slab)", "in the same DFT with AlInN₂ ending in Al₂N₂, In₂N₂ at 1.6 Å, which ranks 1.32 J/m² behind: valence offset −0.23 eV, conduction offset −3.85 eV, dipole −0.06 eV and work of separation 1.99 J/m², with a bare ionisation energy of 6.83 eV for AlInN₂ and N–Si nearest across (its joined cell's furthest atom, of Si, moved 1.14 Å; less sure, for states deep in a bare slab's gap)", "another pair of endings ties with the first, in this ranking or in the potential's alone, so its values could have come first"], "bonding": "shortest distance across 1.65 Å (N–Si, the film's atom first); contacts within 1.17 times their covalent radii and 0.7 Å of both atoms' shortest: N–Si 4.6 per nm² at 1.65–1.72 Å, In–N 5.8 per nm² at 2.18–2.46 Å", "structure": {"cell_A": [[5.614, 0.0, 0.0], [0.0, 15.488, 0.0], [0.0, 0.0, 53.76]], "symbols": "Si Si N N N N N Si Si Si Si N N N N N N Si Si Si Si N N N N N Si Si Si Si N N N N N Si Si Si Si N N N N N N Si Si Si Si N N N N N Si Si Si Si N N N N N Si Si Si Si N N N N N N Si Si Si Si N N N N N Si Si Si Si N N N N N Si Si Si Si N N N N N N Si Si Si Si N N N N N Si Si Si Si N N N N N Si Si Si Si N N N N N N Si Si Si Si N N N N N Si Si Si Si N N N N N Si Si Si Si N N N N N N Si Si Si Si N N N N N Si Si Al Al N N In In N N Al Al N N In In N N Al Al N N In In N N Al Al N N In In N N Al Al N N In In N N Al Al N N In In N N Al Al N N In In N N Al Al N N In In N N Al Al N N In In N N Al Al N N In In N N Al Al N N In In N N Al Al N N In In N N Al Al N N In In N N Al Al N N In In N N Al Al N N In In N N Al Al N N In In N N Al Al N N In In N N Al Al N N In In N N", "substrate_atoms": 168, "positions_from_the_learned_potential_A": [[5.57, 0.75, 7.34], [2.64, 2.34, 7.96], [1.6, 1.05, 7.48], [4.28, 1.63, 7.81], [2.19, 3.83, 7.61], [0.08, 6.88, 7.83], [2.95, 6.31, 8.18], [1.68, 7.31, 8.44], [4.45, 6.42, 8.95], [4.41, 1.58, 9.63], [2.66, 4.72, 8.93], [4.35, 4.86, 9.62], [2.89, 2.3, 9.78], [1.59, 7.73, 10.11], [4.46, 7.7, 10.12], [0.17, 2.43, 10.12], [1.47, 4.97, 10.24], [5.58, 4.11, 10.55], [1.6, 1.61, 10.64], [1.62, 6.41, 11.19], [4.44, 7.4, 11.79], [0.22, 6.51, 12.21], [3.02, 6.5, 12.19], [5.3, 3.87, 12.29], [1.53, 1.69, 12.36], [4.34, 1.16, 12.67], [5.61, 2.3, 12.94], [5.61, 5.22, 13.32], [2.81, 1.35, 13.49], [2.81, 6.17, 13.87], [1.53, 5.03, 14.14], [4.34, 5.56, 14.45], [2.49, 7.74, 14.52], [0.22, 2.66, 14.62], [3.02, 2.63, 14.64], [1.64, 3.56, 15.06], [4.45, 2.56, 15.64], [4.45, 5.5, 16.18], [2.81, 0.22, 16.21], [4.34, 1.03, 16.45], [3.02, 6.32, 16.74], [1.64, 3.87, 16.76], [4.45, 3.87, 16.76], [0.22, 6.32, 16.78], [1.53, 1.03, 17.06], [5.61, 0.22, 17.31], [1.64, 5.5, 17.33], [1.64, 2.56, 17.88], [4.45, 3.56, 18.46], [0.22, 2.63, 18.87], [3.02, 2.66, 18.89], [5.3, 0.0, 18.99], [1.53, 5.56, 19.07], [4.34, 5.03, 19.37], [5.61, 6.17, 19.64], [5.61, 1.35, 20.03], [2.81, 5.22, 20.19], [2.81, 2.3, 20.58], [1.53, 1.16, 20.85], [4.34, 1.69, 21.13], [2.49, 3.88, 21.23], [0.24, 6.53, 21.31], [3.05, 6.5, 21.33], [1.66, 7.42, 21.75], [4.47, 6.43, 22.32], [4.48, 1.65, 22.86], [2.82, 4.12, 22.92], [4.36, 4.92, 23.16], [3.05, 2.46, 23.42], [1.69, 15.46, 23.44], [4.5, 0.02, 23.41], [0.25, 2.47, 23.44], [1.55, 4.94, 23.77], [0.03, 4.12, 24.04], [1.66, 1.62, 23.97], [1.74, 6.45, 24.6], [4.43, 7.38, 25.09], [0.38, 6.81, 25.63], [3.08, 6.57, 25.6], [5.36, 3.89, 25.7], [1.63, 1.62, 25.72], [4.47, 1.14, 26.05], [0.1, 2.36, 26.34], [2.87, 0.65, 26.49], [5.57, 8.5, 7.34], [2.64, 10.08, 7.96], [1.6, 8.8, 7.48], [4.28, 9.38, 7.81], [2.19, 11.58, 7.61], [0.08, 14.63, 7.83], [2.95, 14.06, 8.18], [1.68, 15.06, 8.44], [4.45, 14.17, 8.95], [4.41, 9.33, 9.63], [2.66, 12.46, 8.93], [4.35, 12.6, 9.62], [2.89, 10.05, 9.78], [1.59, 15.47, 10.11], [4.46, 15.45, 10.12], [0.17, 10.17, 10.12], [1.47, 12.72, 10.24], [5.58, 11.85, 10.55], [1.6, 9.36, 10.64], [1.62, 14.16, 11.19], [4.44, 15.14, 11.79], [0.22, 14.25, 12.21], [3.02, 14.25, 12.19], [5.3, 11.62, 12.29], [1.53, 9.43, 12.36], [4.34, 8.9, 12.67], [5.61, 10.05, 12.94], [5.61, 12.97, 13.32], [2.81, 9.09, 13.49], [2.81, 13.92, 13.87], [1.53, 12.77, 14.14], [4.34, 13.3, 14.45], [2.49, 15.49, 14.52], [0.22, 10.41, 14.62], [3.02, 10.37, 14.64], [1.64, 11.3, 15.06], [4.45, 10.3, 15.64], [4.45, 13.24, 16.18], [2.81, 7.97, 16.21], [4.34, 8.77, 16.45], [3.02, 14.07, 16.74], [1.64, 11.62, 16.76], [4.45, 11.62, 16.76], [0.22, 14.07, 16.78], [1.53, 8.77, 17.06], [5.61, 7.97, 17.31], [1.64, 13.24, 17.33], [1.64, 10.3, 17.88], [4.45, 11.3, 18.46], [0.22, 10.37, 18.87], [3.02, 10.41, 18.89], [5.3, 7.74, 18.99], [1.53, 13.3, 19.07], [4.34, 12.77, 19.37], [5.61, 13.92, 19.64], [5.61, 9.09, 20.03], [2.81, 12.97, 20.19], [2.81, 10.05, 20.58], [1.53, 8.9, 20.85], [4.34, 9.45, 21.14], [2.46, 11.63, 21.25], [0.23, 14.25, 21.33], [3.04, 14.24, 21.34], [1.65, 15.16, 21.75], [4.45, 14.16, 22.34], [4.46, 9.39, 22.87], [2.73, 11.86, 22.96], [4.26, 12.69, 23.26], [3.02, 10.22, 23.42], [1.65, 7.76, 23.42], [4.47, 7.76, 23.41], [0.18, 10.23, 23.55], [1.47, 12.57, 24.0], [5.44, 11.81, 24.25], [1.63, 9.39, 23.98], [1.65, 14.18, 24.66], [4.6, 15.17, 25.08], [0.3, 14.34, 25.65], [3.05, 14.54, 25.68], [4.61, 11.5, 25.83], [1.81, 9.46, 25.71], [4.58, 8.79, 26.12], [3.5, 10.13, 26.27], [0.62, 8.36, 26.51], [3.85, 15.13, 46.09], [5.26, 2.23, 46.08], [3.72, 13.4, 46.42], [5.39, 0.49, 46.42], [2.71, 2.34, 44.73], [0.79, 15.24, 44.73], [2.85, 0.2, 44.61], [0.65, 13.1, 44.61], [3.66, 15.19, 42.94], [5.45, 2.28, 42.94], [3.75, 13.34, 42.99], [5.37, 0.43, 42.99], [2.75, 2.32, 41.29], [0.76, 15.2, 41.29], [2.84, 0.18, 41.29], [0.66, 13.05, 41.29], [3.65, 15.2, 39.6], [5.47, 2.27, 39.6], [3.78, 13.36, 39.6], [5.36, 0.42, 39.6], [2.75, 2.32, 37.91], [0.76, 15.2, 37.91], [2.84, 0.18, 37.91], [0.66, 13.05, 37.91], [3.65, 15.2, 36.22], [5.47, 2.27, 36.22], [3.78, 13.36, 36.22], [5.36, 0.42, 36.22], [2.75, 2.32, 34.53], [0.76, 15.2, 34.53], [2.84, 0.18, 34.53], [0.66, 13.05, 34.53], [3.65, 15.2, 32.84], [5.47, 2.27, 32.84], [3.78, 13.36, 32.84], [5.36, 0.42, 32.84], [2.68, 2.28, 31.24], [0.73, 15.2, 31.15], [2.81, 0.15, 31.21], [0.73, 13.07, 31.26], [3.59, 15.28, 29.53], [5.4, 2.26, 29.57], [3.94, 13.45, 29.37], [5.3, 0.43, 29.44], [2.55, 2.94, 27.98], [0.59, 14.97, 27.78], [2.56, 0.5, 28.11], [1.15, 13.0, 28.19], [3.85, 9.97, 46.09], [5.26, 12.55, 46.08], [3.72, 8.24, 46.42], [5.39, 10.82, 46.42], [2.71, 12.66, 44.73], [0.79, 10.08, 44.73], [2.85, 10.52, 44.61], [0.65, 7.94, 44.61], [3.66, 10.03, 42.94], [5.45, 12.6, 42.94], [3.75, 8.18, 42.99], [5.37, 10.75, 42.99], [2.75, 12.65, 41.29], [0.76, 10.03, 41.29], [2.84, 10.5, 41.29], [0.66, 7.89, 41.29], [3.65, 10.04, 39.6], [5.47, 12.6, 39.6], [3.78, 8.19, 39.6], [5.36, 10.75, 39.6], [2.75, 12.65, 37.91], [0.76, 10.03, 37.91], [2.84, 10.5, 37.91], [0.66, 7.89, 37.91], [3.65, 10.04, 36.22], [5.47, 12.6, 36.22], [3.78, 8.19, 36.22], [5.36, 10.75, 36.22], [2.75, 12.65, 34.53], [0.76, 10.03, 34.53], [2.84, 10.5, 34.53], [0.66, 7.89, 34.53], [3.65, 10.04, 32.84], [5.47, 12.6, 32.84], [3.78, 8.19, 32.84], [5.36, 10.75, 32.84], [2.82, 12.65, 31.06], [0.76, 10.06, 31.1], [2.87, 10.49, 31.11], [0.67, 7.92, 31.19], [3.66, 10.05, 29.41], [5.6, 12.64, 29.62], [3.81, 8.19, 29.35], [5.34, 10.81, 29.41], [3.23, 12.83, 27.46], [0.73, 10.99, 27.51], [2.92, 10.67, 27.78], [0.98, 8.12, 28.09], [3.85, 4.81, 46.09], [5.26, 7.39, 46.08], [3.72, 3.07, 46.42], [5.39, 5.65, 46.42], [2.71, 7.5, 44.73], [0.79, 4.92, 44.73], [2.85, 5.36, 44.61], [0.65, 2.77, 44.61], [3.66, 4.87, 42.94], [5.45, 7.44, 42.94], [3.75, 3.01, 42.99], [5.37, 5.59, 42.99], [2.75, 7.48, 41.29], [0.76, 4.87, 41.29], [2.84, 5.34, 41.29], [0.66, 2.72, 41.29], [3.65, 4.88, 39.6], [5.47, 7.43, 39.6], [3.78, 3.03, 39.6], [5.36, 5.59, 39.6], [2.75, 7.48, 37.91], [0.76, 4.87, 37.91], [2.84, 5.34, 37.91], [0.66, 2.72, 37.91], [3.65, 4.88, 36.22], [5.47, 7.43, 36.22], [3.78, 3.03, 36.22], [5.36, 5.59, 36.22], [2.75, 7.48, 34.53], [0.76, 4.87, 34.53], [2.84, 5.34, 34.53], [0.66, 2.72, 34.53], [3.65, 4.88, 32.84], [5.47, 7.43, 32.84], [3.78, 3.03, 32.84], [5.36, 5.59, 32.84], [2.77, 7.55, 31.11], [0.72, 4.94, 31.06], [2.79, 5.41, 31.27], [0.64, 2.77, 31.18], [3.56, 4.9, 29.66], [5.53, 7.52, 29.49], [3.77, 3.05, 29.64], [5.22, 5.68, 29.36], [2.9, 7.12, 27.74], [0.35, 5.03, 27.46], [2.43, 5.09, 28.18], [0.45, 2.78, 27.95]], "relaxed_positions_A": [[5.57, 0.75, 7.34], [2.64, 2.34, 7.96], [1.6, 1.05, 7.48], [4.28, 1.63, 7.81], [2.19, 3.83, 7.61], [0.08, 6.88, 7.83], [2.95, 6.31, 8.18], [1.68, 7.31, 8.44], [4.45, 6.42, 8.95], [4.41, 1.58, 9.63], [2.66, 4.72, 8.93], [4.35, 4.86, 9.62], [2.89, 2.3, 9.78], [1.59, 7.73, 10.11], [4.46, 7.7, 10.12], [0.17, 2.43, 10.12], [1.47, 4.97, 10.24], [5.58, 4.11, 10.55], [1.6, 1.61, 10.64], [1.62, 6.41, 11.19], [4.44, 7.4, 11.79], [0.22, 6.51, 12.21], [3.02, 6.5, 12.19], [5.3, 3.87, 12.29], [1.53, 1.69, 12.36], [4.34, 1.16, 12.67], [5.61, 2.3, 12.94], [5.61, 5.22, 13.32], [2.81, 1.35, 13.49], [2.81, 6.17, 13.87], [1.53, 5.03, 14.14], [4.34, 5.56, 14.45], [2.49, 7.74, 14.52], [0.22, 2.66, 14.62], [3.02, 2.63, 14.64], [1.64, 3.56, 15.06], [4.45, 2.56, 15.64], [4.45, 5.5, 16.18], [2.81, 0.22, 16.21], [4.34, 1.03, 16.45], [3.02, 6.32, 16.74], [1.64, 3.87, 16.76], [4.45, 3.87, 16.76], [0.22, 6.32, 16.78], [1.53, 1.03, 17.06], [5.61, 0.22, 17.31], [1.64, 5.5, 17.33], [1.64, 2.56, 17.88], [4.45, 3.56, 18.46], [0.22, 2.63, 18.87], [3.02, 2.66, 18.89], [5.3, 0.0, 18.99], [1.53, 5.56, 19.07], [4.34, 5.03, 19.37], [5.61, 6.17, 19.64], [5.61, 1.35, 20.03], [2.81, 5.22, 20.19], [2.81, 2.3, 20.58], [1.53, 1.16, 20.85], [4.34, 1.69, 21.14], [2.5, 3.88, 21.23], [0.23, 6.53, 21.32], [3.04, 6.5, 21.33], [1.65, 7.42, 21.75], [4.46, 6.43, 22.32], [4.48, 1.65, 22.87], [2.82, 4.12, 22.92], [4.35, 4.92, 23.17], [3.05, 2.46, 23.43], [1.69, 15.45, 23.45], [4.5, 0.01, 23.42], [0.25, 2.47, 23.45], [1.54, 4.94, 23.78], [0.02, 4.11, 24.05], [1.67, 1.62, 23.97], [1.74, 6.45, 24.61], [4.42, 7.38, 25.1], [0.38, 6.81, 25.65], [3.07, 6.57, 25.62], [5.36, 3.89, 25.71], [1.63, 1.62, 25.72], [4.47, 1.14, 26.07], [0.1, 2.36, 26.35], [2.87, 0.65, 26.5], [5.57, 8.5, 7.34], [2.64, 10.08, 7.96], [1.6, 8.8, 7.48], [4.28, 9.38, 7.81], [2.19, 11.58, 7.61], [0.08, 14.63, 7.83], [2.95, 14.06, 8.18], [1.68, 15.06, 8.44], [4.45, 14.17, 8.95], [4.41, 9.33, 9.63], [2.66, 12.46, 8.93], [4.35, 12.6, 9.62], [2.89, 10.05, 9.78], [1.59, 15.47, 10.11], [4.46, 15.45, 10.12], [0.17, 10.17, 10.12], [1.47, 12.72, 10.24], [5.58, 11.85, 10.55], [1.6, 9.36, 10.64], [1.62, 14.16, 11.19], [4.44, 15.14, 11.79], [0.22, 14.25, 12.21], [3.02, 14.25, 12.19], [5.3, 11.62, 12.29], [1.53, 9.43, 12.36], [4.34, 8.9, 12.67], [5.61, 10.05, 12.94], [5.61, 12.97, 13.32], [2.81, 9.09, 13.49], [2.81, 13.92, 13.87], [1.53, 12.77, 14.14], [4.34, 13.3, 14.45], [2.49, 15.49, 14.52], [0.22, 10.41, 14.62], [3.02, 10.37, 14.64], [1.64, 11.3, 15.06], [4.45, 10.3, 15.64], [4.45, 13.24, 16.18], [2.81, 7.97, 16.21], [4.34, 8.77, 16.45], [3.02, 14.07, 16.74], [1.64, 11.62, 16.76], [4.45, 11.62, 16.76], [0.22, 14.07, 16.78], [1.53, 8.77, 17.06], [5.61, 7.97, 17.31], [1.64, 13.24, 17.33], [1.64, 10.3, 17.88], [4.45, 11.3, 18.46], [0.22, 10.37, 18.87], [3.02, 10.41, 18.89], [5.3, 7.74, 18.99], [1.53, 13.3, 19.07], [4.34, 12.77, 19.37], [5.61, 13.92, 19.64], [5.61, 9.09, 20.03], [2.81, 12.97, 20.19], [2.81, 10.05, 20.58], [1.53, 8.9, 20.85], [4.34, 9.45, 21.15], [2.48, 11.63, 21.26], [0.23, 14.24, 21.33], [3.04, 14.24, 21.34], [1.65, 15.16, 21.76], [4.45, 14.16, 22.35], [4.46, 9.39, 22.88], [2.74, 11.86, 22.96], [4.27, 12.69, 23.27], [3.03, 10.21, 23.44], [1.66, 7.76, 23.43], [4.46, 7.76, 23.42], [0.18, 10.24, 23.55], [1.47, 12.57, 24.01], [5.43, 11.81, 24.27], [1.62, 9.39, 23.99], [1.65, 14.18, 24.67], [4.61, 15.17, 25.1], [0.31, 14.35, 25.67], [3.05, 14.53, 25.7], [4.61, 11.5, 25.85], [1.82, 9.45, 25.72], [4.57, 8.78, 26.13], [3.5, 10.13, 26.28], [0.62, 8.36, 26.52], [3.85, 15.14, 46.11], [5.26, 2.23, 46.11], [3.72, 13.4, 46.45], [5.39, 0.49, 46.45], [2.71, 2.34, 44.76], [0.79, 15.25, 44.76], [2.85, 0.2, 44.64], [0.65, 13.1, 44.64], [3.66, 15.2, 42.97], [5.45, 2.28, 42.97], [3.75, 13.34, 43.02], [5.37, 0.43, 43.02], [2.75, 2.32, 41.31], [0.76, 15.2, 41.31], [2.84, 0.18, 41.31], [0.65, 13.05, 41.31], [3.64, 15.2, 39.62], [5.47, 2.27, 39.62], [3.78, 13.36, 39.62], [5.35, 0.43, 39.62], [2.75, 2.32, 37.93], [0.76, 15.2, 37.93], [2.84, 0.18, 37.93], [0.65, 13.05, 37.93], [3.64, 15.2, 36.24], [5.47, 2.27, 36.24], [3.78, 13.36, 36.24], [5.35, 0.43, 36.25], [2.75, 2.32, 34.56], [0.76, 15.2, 34.56], [2.84, 0.18, 34.56], [0.65, 13.05, 34.56], [3.64, 15.2, 32.87], [5.47, 2.27, 32.87], [3.78, 13.36, 32.87], [5.35, 0.43, 32.87], [2.69, 2.29, 31.26], [0.72, 15.2, 31.16], [2.81, 0.15, 31.23], [0.73, 13.07, 31.29], [3.59, 15.28, 29.55], [5.41, 2.27, 29.58], [3.94, 13.46, 29.38], [5.3, 0.44, 29.45], [2.56, 2.94, 27.98], [0.59, 14.97, 27.79], [2.55, 0.5, 28.12], [1.14, 13.0, 28.21], [3.85, 9.97, 46.11], [5.26, 12.55, 46.11], [3.72, 8.24, 46.45], [5.39, 10.82, 46.45], [2.71, 12.67, 44.76], [0.79, 10.08, 44.76], [2.85, 10.52, 44.64], [0.65, 7.94, 44.64], [3.66, 10.03, 42.97], [5.45, 12.6, 42.97], [3.75, 8.18, 43.02], [5.37, 10.75, 43.02], [2.75, 12.65, 41.31], [0.76, 10.03, 41.31], [2.84, 10.5, 41.31], [0.65, 7.89, 41.31], [3.64, 10.04, 39.62], [5.47, 12.6, 39.62], [3.78, 8.2, 39.62], [5.35, 10.75, 39.62], [2.75, 12.65, 37.93], [0.76, 10.03, 37.93], [2.84, 10.5, 37.93], [0.65, 7.89, 37.93], [3.64, 10.04, 36.24], [5.47, 12.6, 36.24], [3.78, 8.2, 36.24], [5.35, 10.75, 36.25], [2.75, 12.65, 34.56], [0.76, 10.03, 34.56], [2.84, 10.5, 34.56], [0.65, 7.89, 34.56], [3.64, 10.04, 32.87], [5.47, 12.6, 32.87], [3.78, 8.2, 32.87], [5.35, 10.75, 32.87], [2.82, 12.66, 31.07], [0.76, 10.06, 31.12], [2.87, 10.49, 31.13], [0.67, 7.91, 31.21], [3.66, 10.06, 29.42], [5.6, 12.64, 29.63], [3.81, 8.2, 29.36], [5.35, 10.81, 29.42], [3.22, 12.84, 27.48], [0.72, 11.0, 27.51], [2.91, 10.68, 27.8], [0.99, 8.11, 28.1], [3.85, 4.81, 46.11], [5.26, 7.39, 46.11], [3.72, 3.07, 46.45], [5.39, 5.66, 46.45], [2.71, 7.5, 44.76], [0.79, 4.92, 44.76], [2.85, 5.36, 44.64], [0.65, 2.78, 44.64], [3.66, 4.87, 42.97], [5.45, 7.44, 42.97], [3.75, 3.02, 43.02], [5.37, 5.59, 43.02], [2.75, 7.49, 41.31], [0.76, 4.87, 41.31], [2.84, 5.34, 41.31], [0.65, 2.73, 41.31], [3.64, 4.88, 39.62], [5.47, 7.43, 39.62], [3.78, 3.03, 39.62], [5.35, 5.59, 39.62], [2.75, 7.49, 37.93], [0.76, 4.87, 37.93], [2.84, 5.34, 37.93], [0.65, 2.73, 37.93], [3.64, 4.88, 36.24], [5.47, 7.43, 36.24], [3.78, 3.03, 36.24], [5.35, 5.59, 36.25], [2.75, 7.49, 34.56], [0.76, 4.87, 34.56], [2.84, 5.34, 34.56], [0.65, 2.73, 34.56], [3.64, 4.88, 32.87], [5.47, 7.43, 32.87], [3.78, 3.03, 32.87], [5.35, 5.59, 32.87], [2.78, 7.55, 31.12], [0.71, 4.95, 31.07], [2.79, 5.4, 31.29], [0.64, 2.77, 31.2], [3.56, 4.9, 29.67], [5.53, 7.53, 29.5], [3.77, 3.05, 29.65], [5.21, 5.69, 29.37], [2.9, 7.13, 27.75], [0.35, 5.04, 27.46], [2.43, 5.1, 28.19], [0.46, 2.78, 27.96]], "largest_force_eV_per_A": 0.051}, "notes_on_the_results": {"warnings": ["Alone, the slab of Si₃N₄ has states deep in its gap, as a face that isn't fully reconstructed does. Its bare levels, the dipole and the work may therefore be far from a real surface's, and so may the line-up where the crystals hardly bond.", "The joined cell has rearranged, moving an atom of Si in Si₃N₄ by 2.3 Å, and another search could end elsewhere."]}, "run_times": ["structure search with the learned potential PET-MAD and D3 (312 atoms): 1,435 s on 16 vCPUs (AMD EPYC).", "r²SCAN+rVV10 potentials and edges of a bulk crystal in our DFT code, 2 runs (8 to 28 atoms): 5 to 8 s each on 16 vCPUs (AMD EPYC).", "HSE06 band edges of a bulk crystal in our DFT code, 2 runs (8 to 28 atoms): 9 to 12 s each on 16 vCPUs (AMD EPYC).", "r²SCAN+rVV10 relaxation of a slab in our DFT code, 7 runs (144 to 312 atoms): 150 to 1,434 s each on 16 vCPUs (AMD EPYC, Intel Xeon).", "r²SCAN+rVV10 single point of a slab in our DFT code, 7 runs (144 to 312 atoms): 58 to 481 s each on 16 vCPUs (AMD EPYC, Intel Xeon)."]}